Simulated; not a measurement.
{"material": "Cmcm CaAg(010) on P2₁/c As₂Se₃(010)", "family": "metals on semiconductors and insulators", "design": {"substrate": "As2Se3", "film": "CaAg", "fit": 1}, "method": "One abrupt interface between two stoichiometric slabs in vacuum, at 0 K, with the film strained to the substrate. Indices are on the axes of each space group's standard setting. Each crystal was relaxed beforehand in r²SCAN+rVV10 in VASP. The learned potential PET-MAD ranked its faces and endings, and with D3 chose the arrangement, and but for magnetic metals and some other magnets set the film's thinning and inner displacements and each slab's far face, which DFT holds as they are. r²SCAN+rVV10 in our DFT code (PAW, 480 eV, dipole correction) relaxed up to 6 Å on each side of the interface, and the same atoms of each slab alone, for up to three pairs of endings. The values are those of the pair with the highest work of separation less the cost of its two cuts, which is the potential's less what the bare slabs gain in DFT. Band edges are those of the unstrained bulk crystals in HSE06, plus any spin–orbit shift from r²SCAN in VASP, lined up by the atoms' potentials in each slab's middle, and followed to the interface along any field there.", "check_against_measurements": {"summary": "The barriers were compared with published measurements on 249 pairs, whatever face was measured and with a pair's two barriers related by its measured gap, and were 0.45 eV off for electrons and 0.53 for holes (root mean square), with the largest misses on wide gaps. Their differences between two substrates under one metal beat predicting none, though for electrons only narrowly without the gaps of over 5 eV, but those between two metals on one substrate didn't: they were 0.44 eV off against 0.38, though 70% of those measured at 0.2 eV or more had the right sign. The works were compared with those of 62 pairs, mostly from liquid drops on ceramics or glass and then raised by 28% (the median by which the solid metals' calculated surface energies exceed their liquids' measured surface tensions), and were 0.76 J/m² too high on average, most of all on nitrides, SiC and diamond, and their differences were worse than predicting none (1.04 against 0.54 J/m²). The dipole is unchecked. Where two metals' barriers were calculated to differ by 0.65 eV or more, the measured difference was typically a third of that, so a ranking of metals is the calculation's, and may not hold in real contacts. The 25 electron barriers that were calculated at 0.6 eV or less, with 1.5 eV or more for holes, were 0.5 eV too low on average. About a fifth of the library was added after this comparison: most of its magnets, ordered alloys and semimetals, every crystal of over 24 atoms, and those with Pr, Nd or a noble gas. Eleven electron barriers with those metals, seven of them Cr's, were then 0.77 eV off, or 0.43 without Cr on BN, which was 2.2 eV too low. Three more were stopped unfinished.", "properties": {"electron barrier": {"bar": "missed, with an error in a change of substrate of 0.63 eV, against a bar of 0.40 and 1.31 for predicting no change", "least_change_taken_as_resolved": "0.65 eV"}, "hole barrier": {"bar": "missed, with an error in a change of substrate of 0.80 eV, against a bar of 0.40 and 1.71 for predicting no change", "least_change_taken_as_resolved": "0.8 eV"}}, "failed": {"a barrier's change between two metals on one substrate": "an error of 0.44 eV, against a bar of 0.40 and 0.38 for predicting no change", "work of separation": "an error in a change of 1.04 J/m², against a bar of 0.45 and 0.54 for predicting no change"}}, "known_limit": "Against measurements of liquid metals on crystals with a gap, this method's works of separation did worse than predicting no change. They are those of ideal, clean faces, and can be many times the measured ones, above all on diamond, SiC and nitrides.", "warnings": ["Nothing tests how far the two crystals would react in time, or whether this interface could be grown. Other faces, endings or oxygen contents can give very different values."], "caution": "Some of these results are doubtful; see the notes after them.", "substrate": {"formula": "As2Se3", "space_group": "P2_1/c", "lattice_lengths_A": [4.306, 9.982, 12.828], "face": "(010)", "cells_in_the_ending": 1, "outer_planes_before_relaxing": "Se₂, As₂Se at 1.0 Å, As₂Se at 2.2 Å, Se₂ at 3.0 Å", "on_the_relaxed_bare_face": "each element's outermost atom lies at a depth of 0.0 Å for Se and 0.8 Å for As", "hse06_gap_eV": 1.96, "r2scan_rvv10_gap_without_spin_orbit_coupling_eV": 1.47, "spin_orbit_coupling_included": true, "bare_ionisation_energy_eV": 5.66, "bare_electron_affinity_eV": 3.69}, "film": {"formula": "CaAg", "space_group": "Cmcm", "lattice_lengths_A": [3.979, 11.276, 4.695], "face": "(010)", "cells_in_the_ending": 1, "outer_planes_before_relaxing": "Ca, Ag at 0.8 Å, Ag at 2.4 Å", "on_the_relaxed_bare_face": "each element's outermost atom lies at a depth of 0.0 Å for Ca and 0.7 Å for Ag", "note": "The lattice lengths are the unstrained crystal's, and the bare levels the strained film's.", "bare_work_function_eV": 2.66}, "fit": "8 cells of CaAg(010) on 3 of As₂Se₃(010), with [101] along [001], in 156.6 Å² and 246 atoms; the film is strained by +4.2% and +0.5% in the plane and −2.1% along its normal", "values": {"electron_barrier_eV": 0.98, "hole_barrier_eV": 0.99, "work_of_separation_J_per_m2": 1.48, "shortest_distance_across_A": 2.61, "interface_dipole_eV": -2.01}, "standard_errors": {}, "definitions": {"electron_barrier_eV": "The substrate's conduction edge less the Fermi level.", "hole_barrier_eV": "The Fermi level less the substrate's valence edge.", "work_of_separation_J_per_m2": "The energy to part the interface into two relaxed slabs, with the film still strained.", "shortest_distance_across_A": "The shortest distance between an atom of the substrate and one of the film.", "interface_dipole_eV": "How far joining raises the film's levels against the substrate's, from where a common vacuum level puts them."}, "search": ["the learned potential PET-MAD, with D3's dispersion, relaxed 32 placings, and has a work of separation of 1.50 J/m² for this one", "As₂Se₃ ends, before relaxing and in one cell of its face, in Se₂, As₂Se at 1.0 Å, As₂Se at 2.2 Å, Se₂ at 3.0 Å", "CaAg ends, before relaxing and in one cell of its face, in Ca, Ag at 0.8 Å, Ag at 2.4 Å"], "other_endings": [], "bonding": "shortest distance across 2.61 Å (Ag–As, the film's atom first); contacts within 1.17 times their covalent radii and 0.7 Å of both atoms' shortest: Ag–As 1.9 per nm² at 2.61–2.78 Å, Ag–Se 3.2 per nm² at 2.72–2.98 Å, Ca–Se 14.7 per nm² at 2.76–3.30 Å, Ca–As 6.4 per nm² at 2.94–3.28 Å", "structure": {"cell_A": [[4.197, 12.122, 0.0], [-12.919, 0.0, 0.0], [0.0, 0.0, 53.76]], "symbols": "Se Se As As Se Se As As Se Se Se Se As As Se Se As As Se Se Se Se As As Se Se As As Se Se Se Se As As Se Se As As Se Se Se Se As As Se Se As As Se Se Se Se As As Se Se As As Se Se Se Se As As Se Se As As Se Se Se Se As As Se Se As As Se Se Se Se As As Se Se As As Se Se Se Se As As Se Se As As Se Se Se Se As As Se Se As As Se Se Se Se As As Se Se As As Se Se Se Se As As Se Se As As Se Se Se Se As As Se Se As As Se Se Se Se As As Se Se As As Se Se Ca Ag Ag Ca Ca Ag Ag Ca Ca Ag Ag Ca Ca Ag Ag Ca Ca Ag Ag Ca Ca Ag Ag Ca Ca Ag Ag Ca Ca Ag Ag Ca Ca Ag Ag Ca Ca Ag Ag Ca Ca Ag Ag Ca Ca Ag Ag Ca Ca Ag Ag Ca Ca Ag Ag Ca Ca Ag Ag Ca Ca Ag Ag Ca Ca Ag Ag Ca Ca Ag Ag Ca Ca Ag Ag Ca Ca Ag Ag Ca Ca Ag Ag Ca Ca Ag Ag Ca Ca Ag Ag Ca Ca Ag Ag Ca", "substrate_atoms": 150, "positions_from_the_learned_potential_A": [[-6.3, 10.37, 7.3], [-6.23, 4.96, 7.45], [-4.76, 12.05, 8.15], [-4.67, 3.3, 8.29], [-8.28, 7.64, 8.35], [-6.08, 1.57, 9.29], [-6.87, 9.35, 9.38], [-6.87, 6.02, 9.5], [-8.44, 11.0, 10.21], [-8.4, 4.33, 10.38], [-4.49, 7.92, 12.28], [-4.44, 1.18, 12.57], [-6.0, 6.2, 13.13], [-6.0, 2.86, 13.35], [-6.81, 10.65, 13.4], [-4.6, 4.59, 14.36], [-8.21, 8.92, 14.4], [-8.1, 0.13, 14.62], [-6.64, 7.25, 15.18], [-6.59, 1.86, 15.47], [-6.44, 10.26, 17.27], [-6.39, 4.88, 17.56], [-4.93, 11.99, 18.12], [-4.82, 3.2, 18.34], [-8.43, 7.53, 18.39], [-6.22, 1.47, 19.35], [-7.02, 9.26, 19.39], [-7.03, 5.93, 19.61], [-8.59, 10.94, 20.17], [-8.54, 4.2, 20.46], [-4.49, 7.92, 22.26], [-4.44, 1.18, 22.55], [-6.0, 6.2, 23.11], [-6.0, 2.86, 23.33], [-6.81, 10.65, 23.38], [-4.6, 4.59, 24.34], [-8.21, 8.92, 24.38], [-8.1, 0.13, 24.6], [-6.64, 7.25, 25.16], [-6.59, 1.86, 25.45], [-7.36, 10.09, 27.36], [-7.52, 5.3, 27.86], [-5.27, 11.49, 27.71], [-6.24, 3.34, 28.37], [-9.62, 7.78, 29.08], [-8.07, 1.79, 28.27], [-7.6, 9.13, 29.52], [-8.37, 5.93, 30.04], [3.36, 11.53, 30.65], [-10.06, 4.22, 30.35], [-1.99, 10.37, 7.3], [-1.93, 4.96, 7.45], [-0.45, 12.05, 8.15], [-0.37, 3.3, 8.29], [-3.98, 7.64, 8.35], [-1.77, 1.57, 9.29], [-2.56, 9.35, 9.38], [-2.56, 6.02, 9.5], [-4.14, 11.0, 10.21], [-4.09, 4.33, 10.38], [-0.18, 7.92, 12.28], [-0.13, 1.18, 12.57], [-1.69, 6.2, 13.13], [-1.7, 2.86, 13.35], [-2.5, 10.65, 13.4], [-0.29, 4.59, 14.36], [-3.91, 8.92, 14.4], [-3.79, 0.13, 14.62], [-2.34, 7.25, 15.18], [-2.28, 1.86, 15.47], [-2.13, 10.26, 17.27], [-2.08, 4.88, 17.56], [-0.63, 11.99, 18.12], [-0.51, 3.2, 18.34], [-4.12, 7.53, 18.39], [-1.91, 1.47, 19.35], [-2.72, 9.26, 19.39], [-2.72, 5.93, 19.61], [-4.29, 10.94, 20.17], [-4.23, 4.2, 20.46], [-0.18, 7.92, 22.26], [-0.13, 1.18, 22.55], [-1.69, 6.2, 23.11], [-1.7, 2.86, 23.33], [-2.5, 10.65, 23.38], [-0.29, 4.59, 24.34], [-3.91, 8.92, 24.38], [-3.79, 0.13, 24.6], [-2.34, 7.25, 25.16], [-2.28, 1.86, 25.45], [-3.26, 10.1, 27.63], [-3.12, 5.26, 28.54], [-1.73, 11.69, 28.75], [-1.39, 3.68, 28.4], [-5.65, 7.59, 29.34], [-3.33, 1.45, 29.27], [-4.39, 9.13, 30.74], [-3.22, 5.99, 30.87], [-5.46, 11.24, 30.18], [-6.19, 3.59, 30.86], [2.31, 10.37, 7.3], [-10.54, 4.96, 7.45], [3.85, 12.05, 8.15], [-8.98, 3.3, 8.29], [0.33, 7.64, 8.35], [-10.39, 1.57, 9.29], [1.75, 9.35, 9.38], [1.75, 6.02, 9.5], [0.17, 11.0, 10.21], [0.22, 4.33, 10.38], [-8.8, 7.92, 12.28], [-8.74, 1.18, 12.57], [-10.3, 6.2, 13.13], [-10.31, 2.86, 13.35], [1.81, 10.65, 13.4], [-8.91, 4.59, 14.36], [0.4, 8.92, 14.4], [-12.4, 0.13, 14.62], [1.97, 7.25, 15.18], [-10.89, 1.86, 15.47], [2.17, 10.26, 17.27], [-10.69, 4.88, 17.56], [3.68, 11.99, 18.12], [-9.12, 3.2, 18.34], [0.18, 7.53, 18.39], [-10.53, 1.47, 19.35], [1.59, 9.26, 19.39], [1.58, 5.93, 19.61], [0.02, 10.94, 20.17], [0.07, 4.2, 20.46], [-8.8, 7.92, 22.26], [-8.74, 1.18, 22.55], [-10.3, 6.2, 23.11], [-10.31, 2.86, 23.33], [1.81, 10.65, 23.38], [-8.91, 4.59, 24.34], [0.4, 8.92, 24.38], [-12.4, 0.13, 24.6], [1.97, 7.25, 25.16], [-10.89, 1.86, 25.45], [1.55, 10.32, 27.49], [0.41, 5.09, 27.73], [-1.53, 0.17, 28.34], [-10.7, 3.53, 27.96], [-0.87, 8.06, 29.14], [-11.6, 1.66, 29.13], [0.16, 10.21, 29.45], [0.7, 6.68, 30.43], [-2.16, 11.59, 31.21], [-1.03, 5.33, 31.71], [-8.71, 2.51, 46.46], [-7.67, 5.54, 45.71], [-6.83, 3.27, 44.15], [-9.54, 4.78, 43.4], [-6.84, 3.27, 41.03], [-9.54, 4.79, 40.26], [-4.96, 4.03, 38.67], [-7.66, 5.54, 37.9], [-8.75, 2.42, 35.57], [-7.2, 5.81, 34.89], [-6.76, 3.35, 33.54], [-5.93, 6.35, 31.99], [-10.37, 7.06, 46.46], [-9.32, 10.09, 45.71], [-8.49, 7.82, 44.15], [1.72, 9.33, 43.4], [-8.49, 7.82, 41.03], [1.72, 9.33, 40.26], [-6.61, 8.57, 38.67], [-9.32, 10.09, 37.9], [-10.28, 7.12, 35.64], [-9.43, 10.07, 34.71], [-8.39, 7.88, 33.28], [-7.35, 10.81, 32.27], [-6.62, 8.58, 46.46], [-5.57, 11.6, 45.71], [-4.74, 9.33, 44.15], [-7.45, 10.84, 43.4], [-4.74, 9.33, 41.03], [-7.44, 10.85, 40.26], [-2.86, 10.09, 38.67], [-5.57, 11.6, 37.9], [-6.65, 8.76, 35.62], [-5.5, 11.63, 34.69], [-4.87, 9.21, 33.29], [-8.45, 1.67, 31.04], [-12.47, 1.0, 46.46], [-11.42, 4.03, 45.71], [-10.59, 1.76, 44.15], [-0.38, 3.27, 43.4], [-10.59, 1.76, 41.03], [-0.38, 3.27, 40.26], [-8.71, 2.51, 38.67], [-11.42, 4.03, 37.9], [-12.58, 0.96, 35.44], [1.35, 4.06, 34.79], [-10.7, 1.82, 33.29], [-9.37, 4.91, 32.95], [-1.21, 5.55, 46.46], [-0.16, 8.57, 45.71], [0.67, 6.3, 44.15], [-2.03, 7.81, 43.4], [0.67, 6.3, 41.03], [-2.03, 7.82, 40.26], [-10.37, 7.06, 38.67], [-0.16, 8.57, 37.9], [-1.33, 5.6, 35.17], [0.05, 8.7, 34.76], [0.99, 6.58, 33.27], [2.08, 9.15, 31.71], [0.89, 11.61, 46.46], [-2.26, 2.51, 45.71], [-1.42, 0.24, 44.15], [-4.13, 1.75, 43.4], [-1.43, 0.24, 41.03], [-4.13, 1.76, 40.26], [-12.47, 1.0, 38.67], [-2.25, 2.51, 37.9], [0.92, 11.68, 35.67], [-2.33, 2.43, 34.53], [-1.78, 0.05, 33.16], [-0.74, 2.39, 31.04], [-4.96, 4.03, 46.46], [-3.91, 7.06, 45.71], [-3.08, 4.79, 44.15], [-5.79, 6.3, 43.4], [-3.08, 4.79, 41.03], [-5.79, 6.3, 40.26], [-1.2, 5.54, 38.67], [-3.91, 7.06, 37.9], [-4.86, 3.89, 35.68], [-4.23, 6.88, 34.71], [-3.55, 4.49, 33.09], [-1.79, 8.41, 31.89], [-2.86, 10.09, 46.46], [-6.01, 1.0, 45.71], [-0.98, 10.85, 44.15], [-7.89, 0.24, 43.4], [-0.98, 10.85, 41.03], [-7.89, 0.24, 40.26], [0.89, 11.6, 38.67], [-6.01, 1.0, 37.9], [-2.79, 10.05, 35.42], [-6.01, 0.92, 34.75], [-0.43, 10.92, 33.23], [-4.42, 1.57, 31.94]], "relaxed_positions_A": [[-6.3, 10.37, 7.3], [-6.23, 4.96, 7.45], [-4.76, 12.05, 8.15], [-4.67, 3.3, 8.29], [-8.28, 7.64, 8.35], [-6.08, 1.57, 9.29], [-6.87, 9.35, 9.38], [-6.87, 6.02, 9.5], [-8.44, 11.0, 10.21], [-8.4, 4.33, 10.38], [-4.49, 7.92, 12.28], [-4.44, 1.18, 12.57], [-6.0, 6.2, 13.13], [-6.0, 2.86, 13.35], [-6.81, 10.65, 13.4], [-4.6, 4.59, 14.36], [-8.21, 8.92, 14.4], [-8.1, 0.13, 14.62], [-6.64, 7.25, 15.18], [-6.59, 1.86, 15.47], [-6.44, 10.26, 17.27], [-6.39, 4.88, 17.56], [-4.93, 11.99, 18.12], [-4.82, 3.2, 18.34], [-8.43, 7.53, 18.39], [-6.22, 1.47, 19.35], [-7.02, 9.26, 19.39], [-7.03, 5.93, 19.61], [-8.59, 10.94, 20.17], [-8.54, 4.2, 20.46], [-4.49, 7.92, 22.26], [-4.44, 1.18, 22.55], [-6.0, 6.2, 23.11], [-6.0, 2.86, 23.33], [-6.81, 10.65, 23.38], [-4.6, 4.59, 24.34], [-8.21, 8.92, 24.38], [-8.1, 0.13, 24.6], [-6.64, 7.25, 25.16], [-6.59, 1.86, 25.45], [-7.33, 10.06, 27.37], [-7.51, 5.3, 27.88], [-5.3, 11.47, 27.71], [-6.19, 3.34, 28.34], [-9.59, 7.72, 29.19], [-8.0, 1.75, 28.36], [-7.62, 9.15, 29.59], [-8.32, 5.83, 30.1], [3.3, 11.58, 30.7], [-10.0, 4.13, 30.46], [-1.99, 10.37, 7.3], [-1.93, 4.96, 7.45], [-0.45, 12.05, 8.15], [-0.37, 3.3, 8.29], [-3.98, 7.64, 8.35], [-1.77, 1.57, 9.29], [-2.56, 9.35, 9.38], [-2.56, 6.02, 9.5], [-4.14, 11.0, 10.21], [-4.09, 4.33, 10.38], [-0.18, 7.92, 12.28], [-0.13, 1.18, 12.57], [-1.69, 6.2, 13.13], [-1.7, 2.86, 13.35], [-2.5, 10.65, 13.4], [-0.29, 4.59, 14.36], [-3.91, 8.92, 14.4], [-3.79, 0.13, 14.62], [-2.34, 7.25, 15.18], [-2.28, 1.86, 15.47], [-2.13, 10.26, 17.27], [-2.08, 4.88, 17.56], [-0.63, 11.99, 18.12], [-0.51, 3.2, 18.34], [-4.12, 7.53, 18.39], [-1.91, 1.47, 19.35], [-2.72, 9.26, 19.39], [-2.72, 5.93, 19.61], [-4.29, 10.94, 20.17], [-4.23, 4.2, 20.46], [-0.18, 7.92, 22.26], [-0.13, 1.18, 22.55], [-1.69, 6.2, 23.11], [-1.7, 2.86, 23.33], [-2.5, 10.65, 23.38], [-0.29, 4.59, 24.34], [-3.91, 8.92, 24.38], [-3.79, 0.13, 24.6], [-2.34, 7.25, 25.16], [-2.28, 1.86, 25.45], [-3.29, 10.07, 27.64], [-3.12, 5.35, 28.61], [-1.74, 11.68, 28.69], [-1.42, 3.79, 28.33], [-5.65, 7.65, 29.42], [-3.29, 1.45, 29.13], [-4.38, 9.22, 30.79], [-3.24, 6.07, 31.01], [-5.48, 11.3, 30.21], [-6.08, 3.59, 30.85], [2.31, 10.37, 7.3], [-10.54, 4.96, 7.45], [3.85, 12.05, 8.15], [-8.98, 3.3, 8.29], [0.33, 7.64, 8.35], [-10.39, 1.57, 9.29], [1.75, 9.35, 9.38], [1.75, 6.02, 9.5], [0.17, 11.0, 10.21], [0.22, 4.33, 10.38], [-8.8, 7.92, 12.28], [-8.74, 1.18, 12.57], [-10.3, 6.2, 13.13], [-10.31, 2.86, 13.35], [1.81, 10.65, 13.4], [-8.91, 4.59, 14.36], [0.4, 8.92, 14.4], [-12.4, 0.13, 14.62], [1.97, 7.25, 15.18], [-10.89, 1.86, 15.47], [2.17, 10.26, 17.27], [-10.69, 4.88, 17.56], [3.68, 11.99, 18.12], [-9.12, 3.2, 18.34], [0.18, 7.53, 18.39], [-10.53, 1.47, 19.35], [1.59, 9.26, 19.39], [1.58, 5.93, 19.61], [0.02, 10.94, 20.17], [0.07, 4.2, 20.46], [-8.8, 7.92, 22.26], [-8.74, 1.18, 22.55], [-10.3, 6.2, 23.11], [-10.31, 2.86, 23.33], [1.81, 10.65, 23.38], [-8.91, 4.59, 24.34], [0.4, 8.92, 24.38], [-12.4, 0.13, 24.6], [1.97, 7.25, 25.16], [-10.89, 1.86, 25.45], [1.61, 10.2, 27.47], [0.51, 5.13, 27.68], [-1.5, 0.09, 28.28], [-10.7, 3.57, 27.97], [-0.93, 7.97, 29.16], [-11.67, 1.66, 28.99], [0.15, 10.1, 29.38], [0.62, 6.69, 30.59], [-2.08, 11.56, 31.2], [-1.12, 5.32, 31.93], [-8.71, 2.51, 46.55], [-7.66, 5.53, 45.81], [-6.83, 3.26, 44.24], [-9.53, 4.77, 43.49], [-6.83, 3.26, 41.12], [-9.53, 4.78, 40.35], [-4.95, 4.02, 38.76], [-7.66, 5.53, 37.99], [-8.69, 2.43, 35.62], [-7.18, 5.8, 34.92], [-6.64, 3.41, 33.53], [-5.97, 6.36, 32.04], [-10.36, 7.05, 46.55], [-9.31, 10.08, 45.81], [-8.48, 7.81, 44.24], [1.73, 9.32, 43.49], [-8.48, 7.81, 41.12], [1.73, 9.32, 40.35], [-6.61, 8.56, 38.76], [-9.31, 10.08, 37.99], [-10.28, 7.11, 35.72], [-9.45, 10.08, 34.75], [-8.41, 7.88, 33.36], [-7.37, 10.82, 32.3], [-6.61, 8.57, 46.55], [-5.56, 11.59, 45.81], [-4.73, 9.32, 44.24], [-7.44, 10.83, 43.49], [-4.73, 9.32, 41.12], [-7.44, 10.84, 40.35], [-2.85, 10.08, 38.76], [-5.56, 11.6, 37.99], [-6.67, 8.78, 35.68], [-5.49, 11.64, 34.73], [-4.87, 9.18, 33.35], [-8.31, 1.64, 31.14], [-12.46, 0.99, 46.55], [-11.41, 4.02, 45.81], [-10.58, 1.75, 44.24], [-0.37, 3.26, 43.49], [-10.58, 1.75, 41.12], [-0.37, 3.26, 40.35], [-8.7, 2.5, 38.76], [-11.41, 4.02, 37.99], [-12.56, 0.95, 35.5], [1.31, 4.04, 34.86], [-10.66, 1.84, 33.34], [-9.41, 4.9, 33.05], [-1.2, 5.54, 46.55], [-0.15, 8.56, 45.81], [0.68, 6.29, 44.24], [-2.03, 7.8, 43.49], [0.68, 6.29, 41.12], [-2.02, 7.81, 40.35], [-10.36, 7.05, 38.76], [-0.15, 8.56, 37.99], [-1.38, 5.6, 35.15], [0.08, 8.75, 34.84], [0.99, 6.62, 33.35], [2.08, 9.17, 31.75], [0.9, 11.6, 46.55], [-2.25, 2.5, 45.81], [-1.42, 0.23, 44.24], [-4.12, 1.74, 43.49], [-1.42, 0.23, 41.12], [-4.12, 1.75, 40.35], [-12.46, 0.99, 38.76], [-2.25, 2.5, 37.99], [0.95, 11.71, 35.75], [-2.31, 2.45, 34.55], [-1.77, 0.07, 33.21], [-0.71, 2.46, 30.91], [-4.95, 4.02, 46.55], [-3.9, 7.05, 45.81], [-3.07, 4.78, 44.24], [-5.78, 6.29, 43.49], [-3.07, 4.78, 41.12], [-5.78, 6.29, 40.35], [-1.2, 5.53, 38.76], [-3.9, 7.05, 37.99], [-4.86, 3.83, 35.79], [-4.31, 6.85, 34.8], [-3.69, 4.42, 33.14], [-1.75, 8.48, 31.92], [-2.85, 10.08, 46.55], [-6.0, 0.99, 45.81], [-0.97, 10.84, 44.24], [-7.88, 0.23, 43.49], [-0.98, 10.84, 41.12], [-7.88, 0.23, 40.35], [0.9, 11.59, 38.76], [-6.0, 0.99, 37.99], [-2.77, 10.07, 35.48], [-5.97, 0.96, 34.76], [-0.41, 10.96, 33.32], [-4.32, 1.51, 31.85]], "largest_force_eV_per_A": 0.062}, "notes_on_the_results": {"warnings": ["The joined cell has rearranged, moving an atom of Se in As₂Se₃ by 2.4 Å and an atom of Ca in CaAg by 2.0 Å, and another search could end elsewhere.", "The crystals have begun to react or mix, and the values include that. These atoms have lost at least half of their shortest bonds to their own crystal, and are bonded to the other: 3 Se of As₂Se₃ (from As to Ag), 1 Se of As₂Se₃ (from As to Ca) and 2 Ca of CaAg (from Ag to Se)."]}, "run_times": ["structure search with the learned potential PET-MAD and D3 (246 atoms): 578 s on 16 vCPUs (AMD EPYC).", "r²SCAN+rVV10 potentials and edges of a bulk crystal in our DFT code (20 atoms): 7 s on 16 vCPUs (AMD EPYC).", "HSE06 band edges of a bulk crystal in our DFT code (20 atoms): 35 s on 16 vCPUs (AMD EPYC).", "r²SCAN+rVV10 relaxation of a slab in our DFT code (246 atoms): 1,818 s on 60 vCPUs (AMD EPYC).", "r²SCAN+rVV10 single point of a slab in our DFT code (246 atoms): 694 s on 60 vCPUs (AMD EPYC).", "r²SCAN+rVV10 relaxation of a slab in our DFT code, 2 runs (96 to 150 atoms): 56 to 269 s each on 16 vCPUs (AMD EPYC).", "r²SCAN+rVV10 single point of a slab in our DFT code, 2 runs (96 to 150 atoms): 39 to 242 s each on 16 vCPUs (AMD EPYC).", "r²SCAN+rVV10 relaxation of a slab in our DFT code, with no result as it stopped with an error, 2 runs: 383 to 397 s each on 16 vCPUs (AMD EPYC)."]}